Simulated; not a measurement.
{"property": "segregation of a dopant, solute or vacancy to a planar fault", "host": "W", "host_structure": "bcc", "fault": "coherent twin boundary on (1 1 2)", "guest": "V on a site of W", "series": ["Guests on sites of W at the coherent twin boundary on (1 1 2) in bcc W"], "definition": "A segregation energy is that of the cell with the guest at a site, less that with it at the reference, 9.1 Å from the fault's middle. A negative one means that the fault binds the guest. The crystal is mirrored across the boundary.", "method": "r²SCAN, with plane waves and PAW, in a fixed periodic cell of 168 sites, in which the faults lie 18 Å apart and the guest 9.0 Å from its images. The learned potential PET-MAD, which knows no charge, relaxed 15 starts, with the guest or its neighbours pushed off each site. r²SCAN relaxed every atom, from each ideal site, keeping each start's symmetry, with each grain's centre held sideways, and also the joint centre of the two twin planes. The plane waves faded out smoothly about a cutoff of 390 eV, with Gaussian smearing of 0.2 eV, and energies are taken to zero width. It was relaxed on 4×4×1 k-points, and its energy is on 7×7×2. The DFT code's search for lower electronic states ran on each final structure, on the coarser mesh, and included magnetic ones. PBEsol and RPBE repeated the main sites as single points on r²SCAN's structures, at 360 and 360 eV. The structures were scaled by 0.995 for PBEsol and 1.009 for RPBE, which brings the pure host to that functional's own volume. There is no spin–orbit coupling, and no vibration or temperature. Neighbours are listed out to 3.35 Å, or to 1.22 times the nearest one's distance if that is more.", "known_errors": "These segregation energies haven't been checked against measurements. Wider or longer cells, or denser k-meshes, moved the energies of ten substitutional solutes in nonmagnetic elemental metals by 0.005 eV (5%) on average, and at most by 0.02. Larger cells weren't tried in compounds. A search with three times the starts and no symmetry changed one of 13 cases drawn at random, none of them an interstitial, by over 0.01 eV. That was Ni in TiN, by 0.06, which can leave its site in several directions. A metal's expansion is an estimate, corrected by the finer mesh's stress and a guessed stiffness, and can differ by 0.05 Å from its relaxed structure's.", "segregation_energy_on_the_site_nearest_the_fault's_middle_eV": {"r2SCAN": 0.166, "PBEsol": 0.174, "RPBE": 0.159}, "agreement": "The methods agree on the sign. They span 0.015, or 9% of their mean size.", "lowest_site_near_the_fault": {"height_ang": -1.37, "segregation_energy_eV": {"r2SCAN": 0.077, "PBEsol": 0.098, "RPBE": 0.085}}, "sites": [{"height_ang": 0.0, "segregation_energy_eV": {"r2SCAN": 0.166, "PBEsol": 0.174, "RPBE": 0.159}, "r2SCAN": {"without_the_guest": {"neighbours_ang": "2 W at 2.744, 6 W at 2.787, 4 W at 3.190, 2 W at 3.215", "bader_charge_e": 0.02}, "neighbours_ang": "1 W at 2.708, 1 W at 2.732, 6 W at 2.767, 4 W at 3.186, 2 W at 3.199", "move_off_the_site_ang": 0.01, "bader_charge_e": 0.87, "segregation_on_the_coarser_mesh_eV": 0.163}}, {"height_ang": -1.37, "segregation_energy_eV": {"r2SCAN": 0.077, "PBEsol": 0.098, "RPBE": 0.085}, "r2SCAN": {"without_the_guest": {"neighbours_ang": "1 W at 2.721, 2 W at 2.729, 3 W at 2.743, 2 W at 2.788, 1 W at 3.154, 2 W at 3.161, 2 W at 3.190", "bader_charge_e": -0.02}, "neighbours_ang": "1 W at 2.680, 2 W at 2.696, 2 W at 2.720, 1 W at 2.729, 2 W at 2.788, 1 W at 3.114, 2 W at 3.147, 2 W at 3.188", "move_off_the_site_ang": 0.03, "bader_charge_e": 0.82, "segregation_on_the_coarser_mesh_eV": 0.074}}, {"height_ang": -2.63, "segregation_energy_eV": {"r2SCAN": 0.084}, "r2SCAN": {"without_the_guest": {"neighbours_ang": "2 W at 2.729, 3 W at 2.743, 2 W at 2.752, 1 W at 2.785, 4 W at 3.163, 1 W at 3.172, 1 W at 3.215", "bader_charge_e": 0.0}, "neighbours_ang": "3 W at 2.711, 1 W at 2.725, 3 W at 2.734, 1 W at 2.775, 2 W at 3.149, 3 W at 3.156, 1 W at 3.206", "move_off_the_site_ang": 0.01, "bader_charge_e": 0.86, "segregation_on_the_coarser_mesh_eV": 0.08}}, {"height_ang": -7.81, "segregation_energy_eV": {"r2SCAN": 0.004}, "r2SCAN": {"without_the_guest": {"neighbours_ang": "7 W at 2.745, 1 W at 2.749, 6 W at 3.170", "bader_charge_e": 0.0}, "neighbours_ang": "8 W at 2.728, 2 W at 3.155, 4 W at 3.161", "move_off_the_site_ang": 0.0, "bader_charge_e": 0.87, "segregation_on_the_coarser_mesh_eV": 0.003}}, {"height_ang": -9.11, "role": "the reference", "stands_at_eV": 0.0, "r2SCAN": {"without_the_guest": {"neighbours_ang": "8 W at 2.745, 6 W at 3.169", "bader_charge_e": 0.0}, "neighbours_ang": "8 W at 2.728, 2 W at 3.155, 4 W at 3.161", "move_off_the_site_ang": 0.0, "bader_charge_e": 0.87}}], "relaxation_volume_at_the_reference_from_the_cell's_pressure_r2SCAN_ang3": -2.5, "clean_fault_r2SCAN": {"energy_mJ_per_m2": 827, "expansion_along_the_normal_ang": 0.09, "volume_for_each_site_ang3": 16.0}, "perfect_crystal_r2SCAN": {"space_group": "Im-3m (229)", "unstrained_cell_to_which_the_indices_refer": {"a_ang": 3.169, "b_ang": 3.169, "c_ang": 3.169, "alpha": 90.0, "beta": 90.0, "gamma": 90.0}, "bulk_modulus_at_fixed_shape_and_sites_GPa": 319}, "structures_r2SCAN": {"about": "The atoms are those nearest the guest, in Å from it, with z along the fault's normal.", "cell_ang": [[0.0, -8.963, 0.0], [8.233, 4.482, 0.0], [0.0, 0.0, 36.425]], "at_a_height_of_0.0_ang": ["V 0.000 0.000 0.000", "W 2.708 0.000 0.000", "W -2.732 0.000 0.000", "W -0.906 0.000 -2.614", "W -0.906 0.000 2.614", "W 0.918 -2.230 -1.360", "W 0.918 -2.230 1.360", "W 0.918 2.230 -1.360", "W 0.918 2.230 1.360", "W -1.816 2.236 -1.362", "W -1.816 2.236 1.362", "W -1.816 -2.236 -1.362", "W -1.816 -2.236 1.362", "W 1.827 0.000 -2.626", "W 1.827 0.000 2.626", "W -0.013 -4.482 0.000", "W -3.656 0.000 -2.629", "W -3.656 0.000 2.629", "W 3.665 -2.240 -1.367", "W 3.665 -2.240 1.367", "W 3.665 2.240 -1.367", "W 3.665 2.240 1.367", "W 0.014 -2.240 -3.927", "W 0.014 -2.240 3.927", "W 0.014 2.240 -3.927", "W 0.014 2.240 3.927"], "at_the_reference": ["V 0.000 0.000 0.000", "W -0.913 0.000 -2.570", "W 0.913 0.000 2.570", "W -0.908 2.229 1.284", "W 2.728 0.000 0.000", "W 0.908 2.229 -1.284", "W -0.908 -2.229 1.284", "W 0.908 -2.229 -1.284", "W -2.728 0.000 0.000", "W -1.819 0.000 2.578", "W 1.819 0.000 -2.578", "W -1.827 2.234 -1.288", "W 1.827 2.234 1.288", "W -1.827 -2.234 -1.288", "W 1.827 -2.234 1.288", "W 0.007 2.240 3.877", "W -0.007 2.240 -3.877", "W -3.655 -2.240 1.291", "W 3.655 2.240 -1.291", "W 0.007 -2.240 3.877", "W -0.007 -2.240 -3.877", "W -3.655 2.240 1.291", "W 3.655 -2.240 -1.291", "W 3.663 0.000 2.583", "W 0.000 -4.482 0.000", "W -3.663 0.000 -2.583"]}, "run_times": ["r²SCAN relaxation of the perfect crystal, in the DFT code (1 atoms): 11 s on 8 vCPUs (AMD EPYC).", "a search of a boundary's structures on the learned potential PET-MAD (28 atoms): 39 s on 16 vCPUs (Intel Xeon).", "r²SCAN relaxation of a fault, with single points of it and of the perfect crystal, in the DFT code (28 atoms): 978 s on 16 vCPUs (AMD EPYC).", "a search of a guest's sites and forms on the learned potential PET-MAD (168 atoms): 61 s on 16 vCPUs (AMD EPYC).", "r²SCAN runs of the wide cell without a guest, in the DFT code, 2 runs (168 atoms): 268 to 742 s each on 16 vCPUs (AMD EPYC, Intel Xeon).", "r²SCAN relaxation and single point of a guest at one site, in the DFT code (168 atoms): 92 s on one H100.", "r²SCAN relaxation and single point of a guest at one site, in the DFT code, 5 runs (168 atoms): 1,166 to 3,762 s each on 32 vCPUs (AMD EPYC, AMD EPYC 9755).", "PBEsol search for the perfect crystal's volume, in the DFT code (1 atoms): 5 s on 8 vCPUs (AMD EPYC).", "PBEsol single points on r²SCAN's structures, in the DFT code, 3 runs (168 atoms): 1,289 to 2,020 s each on 16 vCPUs (AMD EPYC, Intel Xeon).", "RPBE search for the perfect crystal's volume, in the DFT code (1 atoms): 5 s on 8 vCPUs (AMD EPYC).", "RPBE single points on r²SCAN's structures, in the DFT code, 3 runs (168 atoms): 1,411 to 2,665 s each on 16 vCPUs (Intel Xeon, Intel Xeon 6975P-C)."]}